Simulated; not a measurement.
{"reaction": "Ru(dmpd)2 + HI → Ru(dmpd)I + Hdmpd", "what": "Protolysis in the gas: the I of HI takes the place of dmpd on Ru, and that leaves with its H.", "abbreviations": {"dmpd": "2,4-dimethylpentadienyl, C7H11", "Hdmpd": "2,4-dimethyl-1,3-pentadiene, C7H12"}, "about": "One reaction of two uncharged molecules in the gas. The first is a precursor for atomic layer or chemical vapour deposition, a fragment of one or the product of its earlier exchanges, and the other a co-reactant, etchant, by-product or radical that it may meet. Such reactions run where doses overlap, and are only analogues of those on a surface. The reaction was listed by rule, so the same pair may react faster in another way, and its molecules may never have been made. Each is taken as a monomer, though some, such as BH3 and many of Al's, dimerise. Formulas show which atoms are joined, and no multiple bonds.", "method": {"program": "PySCF 2.15.1, in Gaussian basis sets with density fitting. Elements beyond Kr have scalar-relativistic core potentials, and lighter ones no relativity.", "search": "The learned potential OrbMol-v2 searched each molecule's shapes, conformers and spins. It sought the path from random guesses with the bonds half made, and by drawing the free molecules together, and followed each saddle down on both sides. Isomers of one complex are taken to interconvert freely.", "structures": "The lowest few forms of each molecule and the lowest path's saddles were relaxed in ωB97X-D3(BJ), in def2-TZVP with def2-SVP on C and H. So were that path's intermediates, and the reactants' complex and the deepest one where the potential binds them by over 34 kJ/mol, in one whole spin. That functional also gave the harmonic vibrations (by finite differences), the dipoles, the Mayer bond orders and the Hirshfeld charges, whose free atoms are spherical, spin-restricted Hartree–Fock ones.", "energies": "Single points on those structures in def2-TZVPD, with no counterpoise correction. ωB97M-V is the main method, and each molecule has the spin that is lowest in it. Open shells are unrestricted, and so is a singlet saddle, pair's complex or molecule with a partly filled d shell, where ωB97X-D3(BJ) finds that lower. Those states were tested for stability only in that functional, from which the others start. The d⁰ molecules of Cr, Ru and Os were tested too, unless a doubt says otherwise, but are taken as open shells only where all four functionals prefer that by 8 kJ/mol or more, since exact exchange favours it. Other singlet molecules are restricted and untested. r²SCAN has no exact exchange, and usually puts barriers too low. Spin–orbit coupling is left out, but for the levels of free O, OH and halogen atoms, which are from separate first-order PBE0 runs in our DFT code.", "thermal_terms": "Ideal gases at 1 bar, of rigid rotors with unscaled harmonic vibrations, each in one conformer. The entropy of modes under about 100 cm⁻¹ is damped by Grimme's formula. All the methods share these terms.", "rates": "Transition-state theory from the free reactants over each saddle, with Eckart's tunnelling. That is in series with their meeting, as hard spheres 5 Å across, and with the products' parting, by detailed balance with such a meeting (or for a single product, with its falling apart at kT/h). They're forward rates, in the limit of high pressure, with any complex in a steady state. An error of 10 kJ/mol changes one eightfold at 300 °C. The shared entropies' error can be tenfold too, and isn't in the spread."}, "known_errors": ["Against measurements on small molecules, ωB97M-V missed three of our five marks. Its reaction enthalpies are off by 7 kJ/mol on average (8%) in 27 cases with no transition metal, which passed, and by 20 (24%) in 14 with one, which missed. Its 16 rates of abstraction are off threefold on average, which passed. Its 12 other rates are off twentyfold, and their changes between like cases by 106%, which missed. The worst are its only two of transition metals: Ti(NMe2)4 with NH3 is ten million times too slow, for no known reason, and Fe(CO)4 with H2, which changes spin, 20,000 times too fast. Its 20 activation energies are off by 7 kJ/mol (42%), which missed. In that order CCSD(T), which lacks that Ti case, is off by 6%, 16%, elevenfold, eightfold and 21%. Four more cases have no calculated rate. Nearly all the rates are of silanes and germanes, and none is of Mo, W, Ru, Rh or Ir, nor of an exchange between centres, a silylation, an addition to an oxo or a transfer of O.", "In 47 random cases with a rate, most of them small, a separate search from other random starts gave one over ten times higher in 1 (2%), by 300,000 times, and over ten times lower in 2.", "DFT refines only the potential's lowest saddle for a stage, unless that fails. "], "molecules": {"Ru(dmpd)2": {"spin": "singlet", "reacting_bonds": ["Ru–C 2.15 Å, order 0.51; summed over that group's 5 donor atoms, 2.79"], "charges_e": ["Ru +0.38"], "dipole_D": 2.13, "symmetry_number": 2}, "HI": {"spin": "singlet", "reacting_bonds": ["H–I 1.61 Å, order 0.99"], "dipole_D": 0.51, "symmetry_number": 1}, "Ru(dmpd)I": {"spin": "singlet", "reacting_bonds": ["Ru–I 2.55 Å, order 0.96"], "charges_e": ["Ru +0.33"], "dipole_D": 5.33, "symmetry_number": 1}, "Hdmpd": {"spin": "singlet", "reacting_bonds": ["H–C 1.10 Å, order 0.96"], "dipole_D": 0.53, "symmetry_number": 1}}, "reaction_enthalpy_at_298_K_kJ_mol": {"ωB97M-V": 58.4, "PW6B95-D3(BJ)": 46.3, "PBE0-D3(BJ)": 48.8, "r²SCAN-D4": 51.5, "range": "12.1 kJ/mol, 24% of their mean size", "signs": "agree"}, "of_which_zero_point_kJ_mol": 6.4, "reaction_entropy_at_298_K_J_mol_K": 97.4, "ωB97M-V_reaction_free_energy_at_1_bar_kJ_mol": {"100 °C": 22.8, "200 °C": 14.2, "300 °C": 6.1, "400 °C": -1.7}, "paths": [{"whole_spin": "singlet", "tries": 204, "path": "The lowest found. A lower one may exist.", "stages": [{"saddle_between": "the reactants' complex and an intermediate that of the reacting bonds has only the old Ru–C and the new H–C, by descents on the potential, whose saddle is like this one", "imaginary_mode_cm-1": "493i", "enthalpy_over_the_free_reactants_at_298_K_kJ_mol": {"ωB97M-V": 7.8, "PW6B95-D3(BJ)": 0.9, "PBE0-D3(BJ)": -6.8, "r²SCAN-D4": -6.6, "range": "14.6 kJ/mol, of values near zero", "signs": "differ"}, "of_which_zero_point_kJ_mol": 4.5, "entropy_at_298_K_J_mol_K": -150.5, "parting": ["Ru–C 2.18 Å, order 0.47; summed over that group's 5 donor atoms, 2.65", "H–I 2.23 Å, order 0.40"], "forming": ["Ru–I 3.90 Å, order 0.09", "H–C 1.74 Å, order 0.17"], "other_bonds_between_the_two": ["Ru–H 1.72 Å, order 0.43"], "charge_on_the_first_reactants_atoms_e": 0.48, "structure_Å": "Ru 0.00 0.00 0.00; C 1.57 -1.17 0.97; H 2.52 -1.34 0.44; H 1.11 -2.09 1.30; C 1.47 0.07 1.65; C 2.67 0.98 1.76; H 3.11 0.85 2.76; H 2.40 2.04 1.64; H 3.44 0.72 1.02; C 0.22 0.60 2.10; H 0.23 1.62 2.47; C -1.08 0.01 1.89; C -1.23 -1.29 1.34; H -2.25 -1.57 1.04; H -0.65 -2.14 1.69; C -2.29 0.85 2.22; H -2.60 0.63 3.25; H -2.08 1.93 2.15; H -3.13 0.61 1.56; C -1.34 1.59 -0.82; H -0.71 2.39 -1.19; H -2.19 1.93 -0.23; C -1.52 0.38 -1.52; C -2.85 -0.33 -1.54; H -2.73 -1.43 -1.48; H -3.49 0.00 -0.70; H -3.38 -0.09 -2.47; C -0.42 -0.33 -2.13; H -0.65 -1.31 -2.54; C 0.97 -0.03 -1.98; C 1.40 1.12 -1.25; H 2.46 1.12 -0.99; H 1.00 2.11 -1.47; C 1.95 -1.08 -2.44; H 2.13 -0.95 -3.52; H 2.92 -0.97 -1.93; H 1.56 -2.10 -2.27; I -0.54 -3.76 -0.91; H -0.42 -1.66 -0.16"}, {"imaginary_mode_cm-1": "139i", "enthalpy_over_the_free_reactants_at_298_K_kJ_mol": {"ωB97M-V": 9.8, "PW6B95-D3(BJ)": -1.9, "PBE0-D3(BJ)": 1.0, "r²SCAN-D4": -0.1, "range": "11.7 kJ/mol, of values near zero", "signs": "too near zero to tell"}, "of_which_zero_point_kJ_mol": 16.0, "entropy_at_298_K_J_mol_K": -143.5, "parting": ["Ru–C 2.18 Å, order 0.46; summed over that group's 5 donor atoms, 2.09", "H–I 2.63 Å, order 0.12"], "forming": ["Ru–I 3.67 Å, order 0.21", "H–C 1.12 Å, order 0.85"], "charge_on_the_first_reactants_atoms_e": 0.53, "structure_Å": "Ru 0.00 0.00 0.00; C 0.94 -1.90 0.72; H 1.50 -2.58 0.07; H -0.02 -2.29 1.05; C 1.64 -0.84 1.31; C 3.13 -0.72 1.12; H 3.63 -1.03 2.05; H 3.44 0.31 0.89; H 3.49 -1.39 0.32; C 0.98 0.28 1.93; H 1.63 1.14 2.12; C -0.40 0.46 2.12; C -1.41 -0.66 2.23; H -2.32 -0.30 2.72; H -1.01 -1.53 2.78; C -0.85 1.79 2.68; H -0.99 1.69 3.77; H -0.13 2.59 2.49; H -1.83 2.08 2.26; C -0.43 2.08 -0.51; H 0.43 2.51 -1.02; H -0.86 2.73 0.26; C -1.34 1.21 -1.14; C -2.82 1.25 -0.83; H -3.26 0.24 -0.80; H -3.00 1.75 0.13; H -3.34 1.84 -1.61; C -0.90 0.15 -2.03; H -1.68 -0.50 -2.42; C 0.42 -0.33 -2.15; C 1.48 0.35 -1.43; H 2.40 -0.23 -1.35; H 1.68 1.40 -1.62; C 0.65 -1.63 -2.87; H 0.76 -1.44 -3.95; H 1.58 -2.11 -2.52; H -0.19 -2.32 -2.70; I -2.36 -2.72 -0.70; H -1.74 -1.06 1.24"}], "lowest_complexes_found": [{"what": "the products' complex", "enthalpy_over_the_free_reactants_at_298_K_kJ_mol": {"ωB97M-V": -96.9, "PW6B95-D3(BJ)": -99.1, "PBE0-D3(BJ)": -100.6, "r²SCAN-D4": -95.6, "range": "5.0 kJ/mol, 5% of their mean size", "signs": "agree"}, "entropy_at_298_K_J_mol_K": -142.6, "parting": ["Ru–C 2.16 Å, order 0.49; summed over that group's 5 donor atoms, 2.26", "H–I 2.90 Å, order 0.00"], "forming": ["Ru–I 2.68 Å, order 0.90", "H–C 1.10 Å, order 0.96"], "charge_on_the_first_reactants_atoms_e": 0.24}, {"what": "an intermediate that of the reacting bonds has only the old Ru–C and the new H–C", "enthalpy_over_the_free_reactants_at_298_K_kJ_mol": {"ωB97M-V": -4.0, "PW6B95-D3(BJ)": -7.4, "PBE0-D3(BJ)": -9.4, "r²SCAN-D4": -4.7, "range": "5.4 kJ/mol, of values near zero", "signs": "agree"}, "entropy_at_298_K_J_mol_K": -142.4, "parting": ["Ru–C 2.15 Å, order 0.54; summed over that group's 5 donor atoms, 2.32", "H–I 2.63 Å, order 0.18"], "forming": ["Ru–I 4.06 Å, order 0.10", "H–C 1.19 Å, order 0.68"], "other_bonds_between_the_two": ["Ru–H 1.88 Å, order 0.23"], "charge_on_the_first_reactants_atoms_e": 0.6}]}], "rates": {"°C": [100, 200, 300, 400], "log10_rate_constant_cm3_per_molecule_and_s": {"ωB97M-V": [-15.7, -15.3, -15.1, -14.9], "PW6B95-D3(BJ)": [-14.6, -14.4, -14.3, -14.3], "PBE0-D3(BJ)": [-14.2, -14.1, -14.1, -14.0], "r²SCAN-D4": [-14.1, -14.0, -14.0, -14.0], "range": [1.6, 1.3, 1.1, 0.9]}, "ωB97M-V_log10_chance_per_collision": [-6.1, -5.8, -5.6, -5.4], "ωB97M-V_limited_at_300_°C_by": "a saddle", "ωB97M-V_tunnelling_factor_at_the_highest_saddle": [1.0, 1.0, 1.0, 1.0]}, "run_times": ["search over shapes, conformers and spins, with the learned potential OrbMol-v2 (37 atoms): 268 s on 16 vCPUs (AMD EPYC).", "ωB97X-D3(BJ) relaxations and vibrations, and single points in four functionals, in PySCF (37 atoms): 5,352 s on 16 vCPUs (AMD EPYC).", "search over shapes, conformers and spins, with the learned potential OrbMol-v2, 3 runs (2 to 20 atoms): 7 to 116 s each on 4 vCPUs (AMD EPYC, Intel Xeon).", "ωB97X-D3(BJ) relaxations and vibrations, and single points in four functionals, in PySCF (2 atoms): 11 s on 4 vCPUs (AMD EPYC).", "ωB97X-D3(BJ) relaxations and vibrations, and single points in four functionals, in PySCF, 2 runs (19 to 20 atoms): 554 to 3,216 s each on 8 vCPUs (AMD EPYC).", "search for a reaction's path, with the learned potential OrbMol-v2, 2 runs (39 atoms): 3,618 to 3,905 s each on 16 vCPUs (AMD EPYC).", "ωB97X-D3(BJ) saddle search and vibrations, and single points in four functionals, in PySCF, 2 runs (39 atoms): 7,747 to 14,054 s each on 16 vCPUs (AMD EPYC).", "ωB97X-D3(BJ) relaxation of a complex, its vibrations, and single points in four functionals, in PySCF, 2 runs (39 atoms): 10,022 to 14,082 s each on 16 vCPUs (AMD EPYC)."]}